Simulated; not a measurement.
{"formula": "CaP15", "space_group": "P-1", "property": "plasma frequency and Fermi velocity", "method": {"name": "r²SCAN+rVV10", "program": "The DFT code and BoltzTraP2 26.3.1", "known_error": "In our tests on 28 metals, its plasma frequencies missed the measured ones by 13% in the median and were mostly too high, most of all in the magnets Fe and FeSn, at 1.7 and 2.6 times the measured."}, "notes": ["BoltzTraP2 interpolated the bands from 492 irreducible k-points. The sums over the Fermi surface are at 300 K, without spin–orbit coupling. The plasma frequency is Drude's, unscreened. All electrons are taken to have one mean free path λ, which isn't calculated. Correlations that make electrons heavier are left out."], "structure": {"cell": {"a": 6.789, "b": 9.123, "c": 11.32, "alpha": 93.41, "beta": 101.02, "gamma": 106.61}, "sites": [["Ca", "2i", 0.1983, 0.2183, 0.4878], ["P", "2i", 0.027, 0.8954, 0.1589], ["P", "2i", 0.0038, 0.3452, 0.9064], ["P", "2i", 0.0544, 0.4482, 0.3406], ["P", "2i", 0.0801, 0.7561, 0.7945], ["P", "2i", 0.1246, 0.9094, 0.3555], ["P", "2i", 0.2429, 0.5918, 0.2295], ["P", "2i", 0.2538, 0.4815, 0.6654], ["P", "2i", 0.2584, 0.8595, 0.6633], ["P", "2i", 0.3177, 0.9854, 0.0913], ["P", "2i", 0.3089, 0.4556, 0.8646], ["P", "2i", 0.3375, 0.6906, 0.9369], ["P", "2i", 0.3761, 0.2333, 0.1337], ["P", "2i", 0.3808, 0.8082, 0.3568], ["P", "2i", 0.4379, 0.0797, 0.7733], ["P", "2i", 0.4815, 0.705, 0.6658]], "relaxed_in": "r²SCAN+rVV10", "starting_structure": "a guess, made by putting other elements into another crystal's structure, and relaxing or resizing it with learned potentials"}, "values": {"plasma_frequency_eV": 1.24, "rms_fermi_velocity_1e5_m_per_s": 1.93, "resistivity_times_mean_free_path_1e-16_ohm_m2": 70.4, "lowest_plasma_frequency_eV": 0.88, "highest_plasma_frequency_eV": 1.62, "resistivity_times_mean_free_path_along_best_axis_1e-16_ohm_m2": 47.5, "resistivity_times_mean_free_path_along_worst_axis_1e-16_ohm_m2": 114}, "ground_state": {"method": "r²SCAN+rVV10", "program": "dft", "energy_above_hull_meV_per_atom": 39, "magnetic_order": "none"}, "notes_on_the_results": {"notes": ["The plasma frequency is 1.62 eV at 9° from the normal to the bc plane, 1.08 at 19° from [011] and 0.88 at 5° from [01−1], with a root mean square of 1.24. On their own k-mesh, these sums have 0.32 states per eV and atom at the Fermi level.", "The resistivity times λ is 47.5 × 10⁻¹⁶ Ω m² at 10° from the normal to the bc plane, 78.2 at 26° from the normal to the ac plane and 114 at 12° from [01−1], with a harmonic mean of 70.4.", "The remaining notes are on the crystal's structure and ground state.", "The ground state's Fermi level lies about 0.7 eV above a gap of about 0.7 eV, with 2 electrons between them for every 32 atoms."]}, "run_times": {"this_property": ["r²SCAN+rVV10 single point with band energies, 5 runs (32 atoms, 72 k-points): from 33 s (bands at 71 k-points) to 96 s (bands at 320 k-points) on 16 vCPUs (AMD EPYC), summing to 5.8 min.", "BoltzTraP2, band interpolation and Boltzmann transport, 3 runs (32 atoms, 5 bands): from 2 s (71 irreducible k-points) to 3 s (492 irreducible k-points) on 4 vCPUs (AMD EPYC), summing to 7 s.", "Together these used 94 vCPU-minutes."]}}